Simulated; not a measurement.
{"material": "F-43m BAs(110) on I-42d ZnSnAs₂(110)", "family": "junctions of semiconductors and insulators", "design": {"substrate": "ZnSnAs2", "film": "BAs", "fit": 1}, "method": "One abrupt interface between two stoichiometric slabs in vacuum, at 0 K, with the film strained to the substrate. Indices are on the axes of each space group's standard setting. Each crystal was relaxed beforehand in r²SCAN+rVV10 in VASP. The learned potential PET-MAD ranked its faces and endings, and with D3 chose the arrangement, and but for magnetic metals and some other magnets set the film's thinning and inner displacements and each slab's far face, which DFT holds as they are. r²SCAN+rVV10 in our DFT code (PAW, 480 eV, dipole correction) relaxed up to 6 Å on each side of the interface, and the same atoms of each slab alone, for up to three pairs of endings. The values are those of the pair with the highest work of separation less the cost of its two cuts, which is the potential's less what the bare slabs gain in DFT. Band edges are those of the unstrained bulk crystals in HSE06, plus any spin–orbit shift from r²SCAN in VASP, lined up by the atoms' potentials in each slab's middle, and followed to the interface along any field there.", "check_against_measurements": {"summary": "The valence offsets were compared with published measurements on 103 pairs, whatever face was measured, and the conduction offsets on 40, many of them derived from measured gaps. They were 0.91 and 0.93 eV off (root mean square). Half of the valence offsets were within 0.38 eV, but 19 missed by over 1 eV, and the worst by 3.9 eV. Sorted afterwards, those with a face that is said to be made neutral by a partly filled plane, or with a warning of a field, did no better than predicting no change, and those with a gap of over 6 eV were about 1.2 eV off. The work and the dipole are unchecked. About a fifth of the library was added after this comparison: most of its magnets, ordered alloys and semimetals, every crystal of over 24 atoms, and those with Pr, Nd or a noble gas.", "properties": {"valence offset": {"bar": "missed, with a mean error in a change of 0.92 eV, against a bar of 0.35 and 1.76 for predicting no change", "least_change_taken_as_resolved": "0.95 eV"}, "conduction offset": {"bar": "missed, with a mean error in a change of 0.70 eV, against a bar of 0.35 and 1.42 for predicting no change", "least_change_taken_as_resolved": "0.95 eV"}}}, "known_limit": "Our DFT code often warns that a k-mesh, which is shifted off Γ, lacks the crystal's symmetry. For 107 bulk crystals with that warning, the HSE06 gaps were within 0.1 eV of VASP's. Its effect on the slabs is untested.", "warnings": ["Nothing tests how far the two crystals would react in time, or whether this interface could be grown. Other faces, endings or oxygen contents can give very different values."], "caution": "Some of these results are doubtful; see the notes after them.", "substrate": {"formula": "ZnSnAs2", "space_group": "I-42d", "lattice_lengths_A": [5.851, 5.851, 11.709], "face": "(110)", "cells_in_the_ending": 1, "outer_planes_before_relaxing": "ZnSnAs₂, ZnSnAs₂ at 2.2 Å", "on_the_relaxed_bare_face": "each element's outermost atom lies at a depth of 0.0 Å for As, 0.7 Å for Sn and 0.8 Å for Zn", "hse06_gap_eV": 0.64, "r2scan_rvv10_gap_without_spin_orbit_coupling_eV": 0.35, "spin_orbit_coupling_included": true, "bare_ionisation_energy_eV": 5.12, "bare_electron_affinity_eV": 4.48}, "film": {"formula": "BAs", "space_group": "F-43m", "lattice_lengths_A": [4.78, 4.78, 4.78], "face": "(110)", "cells_in_the_ending": 1, "outer_planes_before_relaxing": "BAs, BAs at 1.7 Å", "on_the_relaxed_bare_face": "each element's outermost atom lies at a depth of 0.0 Å for As and 0.5 Å for B", "note": "The lattice lengths are the unstrained crystal's, and the bare levels the strained film's.", "hse06_gap_eV": 1.75, "r2scan_rvv10_gap_without_spin_orbit_coupling_eV": 1.34, "spin_orbit_coupling_included": true, "bare_ionisation_energy_eV": 5.45, "bare_electron_affinity_eV": 3.69}, "fit": "6 cells of BAs(110) on 2 of ZnSnAs₂(110), with [1-1-1] along [1-10], in 96.9 Å² and 256 atoms; the film is strained by +0.0% and −0.1% in the plane and +0.1% along its normal", "values": {"valence_offset_eV": 0.32, "conduction_offset_eV": 1.43, "work_of_separation_J_per_m2": 1.34, "shortest_distance_across_A": 2.05, "interface_dipole_eV": 0.64, "alignment": "staggered (type II), with the lower conduction edge in ZnSnAs₂ and the higher valence edge in BAs"}, "standard_errors": {"valence_offset_eV": 0.2, "conduction_offset_eV": 0.2, "interface_dipole_eV": 0.2}, "definitions": {"valence_offset_eV": "The film's valence edge less the substrate's.", "conduction_offset_eV": "The film's conduction edge less the substrate's.", "work_of_separation_J_per_m2": "The energy to part the interface into two relaxed slabs, with the film still strained.", "shortest_distance_across_A": "The shortest distance between an atom of the substrate and one of the film.", "interface_dipole_eV": "How far joining raises the film's levels against the substrate's, from where a common vacuum level puts them.", "standard_errors": "Rough allowances for tied endings, a field in a slab, charge in r²SCAN's bands or a semimetal's gap on the k-mesh. They aren't statistical, and leave out the method's own error."}, "search": ["the learned potential PET-MAD, with D3's dispersion, relaxed 32 placings, and has a work of separation of 1.31 J/m² for this one", "ZnSnAs₂ ends, before relaxing and in one cell of its face, in ZnSnAs₂, ZnSnAs₂ at 2.2 Å", "BAs ends, before relaxing and in one cell of its face, in BAs, BAs at 1.7 Å"], "other_endings": [], "bonding": "shortest distance across 2.05 Å (B–As, the film's atom first); contacts within 1.17 times their covalent radii and 0.7 Å of both atoms' shortest: B–As 4.1 per nm² at 2.05–2.22 Å, B–Zn 1.0 per nm² at 2.09 Å, B–Sn 1.0 per nm² at 2.33 Å, As–Zn 1.0 per nm² at 2.37 Å, As–Sn 2.1 per nm² at 2.55–2.80 Å, As–As 2.1 per nm² at 2.61–2.64 Å", "structure": {"cell_A": [[4.775, 6.757, 0.0], [-9.562, 6.757, 0.0], [0.0, 0.0, 60.48]], "symbols": "As Zn Sn As As Zn Sn As As Zn Sn As As Zn Sn As As Zn Sn As As Zn Sn As As Zn Sn As As Zn Sn As As Zn Sn As As Zn Sn As As Zn Sn As As Zn Sn As As Zn Sn As As Zn Sn As As Zn Sn As As Zn Sn As As Zn Sn As As Zn Sn As As Zn Sn As As Zn Sn As As Zn Sn As As Zn Sn As B As B As B As B As B As B As B As B As B As B As B As B As B As B As B As B As B As B As B As B As B As B As B As B As B As B As B As B As B As B As B As B As B As B As B As B As B As B As B As B As B As B As B As B As B As B As B As B As B As B As B As B As B As B As B As B As B As B As B As B As B As B As B As B As B As B As B As B As B As B As B As B As B As B As B As B As B As B As B As B As B As B As B As B As", "substrate_atoms": 88, "positions_from_the_learned_potential_A": [[-4.71, 10.83, 7.86], [-6.89, 9.85, 8.52], [-9.19, 6.59, 8.49], [-6.96, 7.55, 7.8], [1.25, 4.32, 10.04], [-6.06, 6.8, 9.99], [-3.58, 10.11, 10.11], [-3.69, 7.49, 10.25], [-7.22, 7.52, 12.07], [-4.78, 13.5, 12.21], [-7.17, 10.14, 12.2], [-4.71, 11.05, 12.3], [-3.53, 7.68, 14.16], [-1.2, 3.38, 14.26], [-5.98, 6.76, 14.26], [1.14, 4.14, 14.36], [-4.84, 10.9, 16.23], [2.39, 3.38, 16.33], [-0.0, 0.0, 16.33], [-7.12, 7.68, 16.43], [1.25, 4.3, 18.3], [-5.98, 6.76, 18.4], [-1.2, 3.38, 18.4], [-3.65, 7.52, 18.49], [-7.23, 7.52, 20.37], [-0.0, 0.0, 20.47], [2.39, 3.38, 20.47], [-4.73, 11.06, 20.56], [-3.53, 7.68, 22.44], [-3.59, 10.14, 22.53], [-5.98, 6.76, 22.53], [1.14, 4.14, 22.63], [-4.86, 10.93, 24.53], [2.38, 3.39, 24.54], [-9.52, 6.8, 24.6], [-7.08, 7.73, 24.69], [1.24, 4.24, 26.52], [1.21, 6.65, 26.64], [-1.27, 3.34, 26.7], [-3.55, 7.45, 26.79], [-7.61, 7.62, 28.5], [-0.52, 0.76, 29.01], [-6.84, 10.05, 28.46], [-4.22, 10.08, 29.08], [-2.31, 4.08, 7.86], [0.28, 9.85, 8.52], [-2.02, 6.59, 8.49], [0.21, 7.55, 7.8], [-5.92, 4.32, 10.04], [1.11, 6.8, 9.99], [-1.18, 3.35, 10.11], [3.48, 7.49, 10.25], [-0.05, 7.52, 12.07], [-2.39, 6.75, 12.21], [-4.77, 3.39, 12.2], [-2.32, 4.29, 12.3], [-1.14, 0.92, 14.16], [-3.59, 10.14, 14.26], [1.19, 6.76, 14.26], [-1.26, 10.9, 14.36], [-2.45, 4.14, 16.23], [-4.78, 3.38, 16.33], [-2.39, 6.76, 16.33], [0.05, 7.68, 16.43], [-5.92, 4.3, 18.3], [1.19, 6.76, 18.4], [-3.59, 10.14, 18.4], [3.52, 7.52, 18.49], [-0.06, 7.52, 20.37], [-2.39, 6.76, 20.47], [-4.78, 3.38, 20.47], [-2.34, 4.3, 20.56], [-1.14, 0.92, 22.44], [-1.2, 3.38, 22.53], [1.19, 6.76, 22.53], [-1.26, 10.9, 22.63], [-2.43, 4.12, 24.49], [-4.72, 3.34, 24.55], [-2.41, 6.71, 24.56], [0.02, 7.66, 24.74], [-5.92, 4.44, 26.43], [-6.05, 6.86, 26.73], [-3.42, 10.03, 26.53], [3.45, 7.51, 26.71], [0.56, 6.65, 29.03], [-1.87, 6.74, 28.51], [-5.29, 4.27, 28.92], [-2.71, 4.47, 28.64], [-1.66, 6.35, 52.15], [-2.92, 4.84, 52.68], [-4.14, 8.29, 50.85], [-2.16, 7.75, 50.83], [-1.75, 6.6, 49.13], [-2.94, 4.91, 49.14], [-2.55, 3.79, 47.45], [-2.15, 7.73, 47.45], [-1.75, 6.61, 45.76], [-2.95, 4.92, 45.76], [-2.55, 3.79, 44.07], [-2.15, 7.73, 44.07], [-1.75, 6.61, 42.38], [-2.95, 4.92, 42.38], [-4.14, 8.3, 40.68], [-2.15, 7.73, 40.68], [-1.75, 6.61, 38.99], [-2.95, 4.92, 38.99], [-2.55, 3.79, 37.3], [-2.15, 7.73, 37.3], [-1.75, 6.61, 35.6], [-2.95, 4.92, 35.6], [-2.54, 3.79, 33.9], [-2.17, 7.73, 33.92], [-1.79, 6.63, 32.2], [-2.92, 4.87, 32.15], [-2.43, 3.6, 30.47], [-2.19, 7.86, 30.55], [-6.44, 9.73, 52.15], [-7.7, 8.22, 52.68], [0.64, 4.91, 50.85], [2.62, 4.38, 50.83], [-6.53, 9.98, 49.13], [-7.73, 8.29, 49.14], [-7.33, 7.17, 47.45], [2.63, 4.36, 47.45], [-6.53, 9.99, 45.76], [-7.73, 8.3, 45.76], [-7.33, 7.17, 44.07], [2.63, 4.36, 44.07], [-6.53, 9.99, 42.38], [-7.73, 8.3, 42.38], [0.64, 4.92, 40.68], [2.63, 4.36, 40.68], [-6.53, 9.99, 38.99], [-7.73, 8.3, 38.99], [-7.33, 7.17, 37.3], [2.63, 4.36, 37.3], [-6.53, 9.99, 35.6], [-7.73, 8.3, 35.6], [-7.32, 7.17, 33.89], [2.61, 4.36, 33.93], [-6.57, 10.0, 32.22], [-7.73, 8.25, 32.15], [-7.26, 7.01, 30.44], [2.56, 4.57, 30.66], [1.52, 7.47, 52.15], [0.26, 5.97, 52.68], [-0.96, 9.42, 50.85], [1.03, 8.88, 50.83], [1.43, 7.73, 49.13], [0.24, 6.04, 49.14], [0.64, 4.92, 47.45], [1.03, 8.86, 47.45], [1.43, 7.73, 45.76], [0.24, 6.04, 45.76], [0.64, 4.92, 44.07], [1.03, 8.86, 44.07], [1.43, 7.73, 42.38], [0.24, 6.04, 42.38], [-0.96, 9.42, 40.68], [1.03, 8.86, 40.68], [1.43, 7.73, 38.99], [0.24, 6.04, 38.99], [0.64, 4.92, 37.3], [1.03, 8.86, 37.3], [1.43, 7.73, 35.6], [0.24, 6.04, 35.6], [0.62, 4.91, 33.93], [1.04, 8.86, 33.93], [1.43, 7.68, 32.31], [0.18, 6.05, 32.28], [0.59, 5.07, 30.53], [1.0, 8.68, 30.6], [-3.26, 10.85, 52.15], [-4.52, 9.35, 52.68], [3.82, 6.04, 50.85], [-3.76, 12.26, 50.83], [-3.35, 11.11, 49.13], [-4.54, 9.42, 49.14], [-4.14, 8.3, 47.45], [-3.75, 12.24, 47.45], [-3.35, 11.11, 45.76], [-4.54, 9.42, 45.76], [-4.14, 8.3, 44.07], [-3.75, 12.24, 44.07], [-3.35, 11.11, 42.38], [-4.54, 9.42, 42.38], [3.82, 6.04, 40.68], [-3.75, 12.24, 40.68], [-3.35, 11.11, 38.99], [-4.54, 9.42, 38.99], [-4.14, 8.3, 37.3], [-3.75, 12.24, 37.3], [-3.35, 11.11, 35.6], [-4.54, 9.42, 35.6], [-4.16, 8.29, 33.94], [-3.75, 12.24, 33.93], [-3.35, 11.06, 32.3], [-4.6, 9.42, 32.27], [-4.14, 8.41, 30.54], [-3.83, 12.14, 30.64], [-0.07, 1.84, 52.15], [3.45, 7.09, 52.68], [-2.55, 3.79, 50.85], [-0.56, 3.25, 50.83], [-0.16, 2.1, 49.13], [3.43, 7.17, 49.14], [3.82, 6.04, 47.45], [-0.56, 3.23, 47.45], [-0.16, 2.1, 45.76], [3.42, 7.17, 45.76], [3.82, 6.04, 44.07], [-0.56, 3.23, 44.07], [-0.16, 2.1, 42.38], [3.42, 7.17, 42.38], [-2.55, 3.79, 40.68], [-0.56, 3.23, 40.68], [-0.16, 2.1, 38.99], [3.42, 7.17, 38.99], [3.82, 6.04, 37.3], [-0.56, 3.23, 37.3], [-0.16, 2.1, 35.6], [3.42, 7.17, 35.6], [3.83, 6.04, 33.93], [-0.54, 3.22, 33.92], [-0.13, 2.14, 32.22], [3.45, 7.21, 32.27], [3.85, 6.15, 30.57], [-0.45, 3.14, 30.43], [-4.85, 5.22, 52.15], [-1.33, 10.47, 52.68], [-7.33, 7.17, 50.85], [-5.35, 6.63, 50.83], [-4.94, 5.48, 49.13], [-1.35, 10.54, 49.14], [-0.96, 9.42, 47.45], [-5.34, 6.61, 47.45], [-4.94, 5.48, 45.76], [-1.36, 10.55, 45.76], [-0.96, 9.42, 44.07], [-5.34, 6.61, 44.07], [-4.94, 5.48, 42.38], [-1.36, 10.55, 42.38], [-7.33, 7.17, 40.68], [-5.34, 6.61, 40.68], [-4.94, 5.48, 38.99], [-1.36, 10.55, 38.99], [-0.96, 9.42, 37.3], [-5.34, 6.61, 37.3], [-4.94, 5.48, 35.6], [-1.36, 10.55, 35.6], [-0.95, 9.42, 33.93], [-5.32, 6.6, 33.92], [-4.89, 5.5, 32.24], [-1.34, 10.58, 32.27], [-0.9, 9.46, 30.62], [-5.28, 6.57, 30.5]], "relaxed_positions_A": [[-4.71, 10.83, 7.86], [-6.89, 9.85, 8.52], [-9.19, 6.59, 8.49], [-6.96, 7.55, 7.8], [1.25, 4.32, 10.04], [-6.06, 6.8, 9.99], [-3.58, 10.11, 10.11], [-3.69, 7.49, 10.25], [-7.22, 7.52, 12.07], [-4.78, 13.5, 12.21], [-7.17, 10.14, 12.2], [-4.71, 11.05, 12.3], [-3.53, 7.68, 14.16], [-1.2, 3.38, 14.26], [-5.98, 6.76, 14.26], [1.14, 4.14, 14.36], [-4.84, 10.9, 16.23], [2.39, 3.38, 16.33], [0.0, 0.0, 16.33], [-7.12, 7.68, 16.43], [1.25, 4.3, 18.3], [-5.98, 6.76, 18.4], [-1.2, 3.38, 18.4], [-3.65, 7.52, 18.49], [-7.23, 7.52, 20.37], [0.0, 0.0, 20.47], [2.39, 3.38, 20.47], [-4.73, 11.06, 20.56], [-3.53, 7.68, 22.44], [-3.59, 10.14, 22.53], [-5.98, 6.76, 22.53], [1.14, 4.14, 22.63], [-4.87, 10.93, 24.53], [2.38, 3.38, 24.54], [-9.51, 6.8, 24.61], [-7.06, 7.73, 24.69], [1.24, 4.24, 26.52], [1.19, 6.65, 26.61], [-1.26, 3.33, 26.77], [-3.53, 7.44, 26.8], [-7.65, 7.62, 28.52], [-0.58, 0.74, 29.02], [-6.82, 10.03, 28.45], [-4.2, 10.06, 29.06], [-2.31, 4.08, 7.86], [0.28, 9.85, 8.52], [-2.02, 6.59, 8.49], [0.21, 7.55, 7.8], [-5.92, 4.32, 10.04], [1.11, 6.8, 9.99], [-1.18, 3.35, 10.11], [3.48, 7.49, 10.25], [-0.05, 7.52, 12.07], [-2.39, 6.75, 12.21], [-4.77, 3.39, 12.2], [-2.32, 4.29, 12.3], [-1.14, 0.92, 14.16], [-3.59, 10.14, 14.26], [1.19, 6.76, 14.26], [-1.26, 10.9, 14.36], [-2.45, 4.14, 16.23], [-4.78, 3.38, 16.33], [-2.39, 6.76, 16.33], [0.05, 7.68, 16.43], [-5.92, 4.3, 18.3], [1.19, 6.76, 18.4], [-3.59, 10.14, 18.4], [3.52, 7.52, 18.49], [-0.06, 7.52, 20.37], [-2.39, 6.76, 20.47], [-4.78, 3.38, 20.47], [-2.34, 4.3, 20.56], [-1.14, 0.92, 22.44], [-1.2, 3.38, 22.53], [1.19, 6.76, 22.53], [-1.26, 10.9, 22.63], [-2.38, 4.12, 24.52], [-4.69, 3.36, 24.56], [-2.41, 6.71, 24.57], [0.01, 7.67, 24.72], [-5.92, 4.44, 26.42], [-6.06, 6.86, 26.77], [-3.41, 10.01, 26.51], [3.43, 7.5, 26.7], [0.62, 6.64, 29.02], [-1.78, 6.74, 28.49], [-5.32, 4.25, 28.92], [-2.73, 4.51, 28.66], [-1.67, 6.33, 52.17], [-2.93, 4.83, 52.69], [-4.15, 8.28, 50.86], [-2.17, 7.74, 50.85], [-1.76, 6.59, 49.14], [-2.95, 4.9, 49.16], [-2.55, 3.78, 47.47], [-2.16, 7.72, 47.47], [-1.76, 6.59, 45.78], [-2.95, 4.9, 45.78], [-2.55, 3.78, 44.08], [-2.16, 7.72, 44.08], [-1.76, 6.59, 42.39], [-2.95, 4.9, 42.39], [-4.15, 8.28, 40.7], [-2.16, 7.72, 40.7], [-1.76, 6.59, 39.01], [-2.95, 4.9, 39.01], [-2.55, 3.78, 37.31], [-2.16, 7.72, 37.31], [-1.76, 6.59, 35.62], [-2.95, 4.9, 35.62], [-2.54, 3.78, 33.91], [-2.18, 7.72, 33.93], [-1.79, 6.63, 32.21], [-2.93, 4.86, 32.17], [-2.45, 3.6, 30.48], [-2.19, 7.85, 30.54], [-6.45, 9.71, 52.17], [-7.71, 8.21, 52.69], [0.63, 4.9, 50.86], [2.62, 4.36, 50.85], [-6.54, 9.97, 49.14], [-7.73, 8.28, 49.16], [-7.33, 7.16, 47.47], [2.62, 4.34, 47.47], [-6.54, 9.97, 45.78], [-7.73, 8.28, 45.78], [-7.33, 7.16, 44.08], [2.62, 4.34, 44.08], [-6.54, 9.97, 42.39], [-7.73, 8.28, 42.39], [0.63, 4.9, 40.7], [2.62, 4.34, 40.7], [-6.54, 9.97, 39.01], [-7.73, 8.28, 39.01], [-7.33, 7.16, 37.31], [2.62, 4.34, 37.31], [-6.54, 9.97, 35.62], [-7.73, 8.28, 35.62], [-7.32, 7.16, 33.9], [2.6, 4.34, 33.93], [-6.57, 9.99, 32.22], [-7.73, 8.24, 32.17], [-7.27, 7.0, 30.45], [2.55, 4.54, 30.66], [1.52, 7.46, 52.17], [0.26, 5.95, 52.69], [-0.96, 9.41, 50.86], [1.02, 8.87, 50.85], [1.43, 7.71, 49.14], [0.24, 6.02, 49.16], [0.63, 4.9, 47.47], [1.03, 8.85, 47.47], [1.43, 7.72, 45.78], [0.23, 6.03, 45.78], [0.63, 4.9, 44.08], [1.03, 8.85, 44.08], [1.43, 7.72, 42.39], [0.23, 6.03, 42.39], [-0.96, 9.41, 40.7], [1.03, 8.85, 40.7], [1.43, 7.72, 39.01], [0.23, 6.03, 39.01], [0.63, 4.9, 37.31], [1.03, 8.85, 37.31], [1.43, 7.72, 35.62], [0.23, 6.03, 35.62], [0.61, 4.9, 33.94], [1.03, 8.85, 33.95], [1.43, 7.68, 32.31], [0.18, 6.05, 32.28], [0.58, 5.06, 30.54], [1.0, 8.68, 30.6], [-3.26, 10.84, 52.17], [-4.52, 9.33, 52.69], [3.82, 6.03, 50.86], [-3.76, 12.25, 50.85], [-3.35, 11.09, 49.14], [-4.55, 9.4, 49.16], [-4.15, 8.28, 47.47], [-3.75, 12.22, 47.47], [-3.35, 11.1, 45.78], [-4.55, 9.41, 45.78], [-4.15, 8.28, 44.08], [-3.75, 12.22, 44.08], [-3.35, 11.1, 42.39], [-4.55, 9.41, 42.39], [3.82, 6.03, 40.7], [-3.75, 12.22, 40.7], [-3.35, 11.1, 39.01], [-4.55, 9.41, 39.01], [-4.15, 8.28, 37.31], [-3.75, 12.22, 37.31], [-3.35, 11.1, 35.62], [-4.55, 9.41, 35.62], [-4.16, 8.27, 33.94], [-3.76, 12.23, 33.95], [-3.35, 11.04, 32.31], [-4.59, 9.41, 32.27], [-4.15, 8.4, 30.53], [-3.83, 12.13, 30.67], [-0.07, 1.83, 52.17], [3.44, 7.08, 52.69], [-2.55, 3.77, 50.86], [-0.57, 3.24, 50.85], [-0.16, 2.08, 49.14], [3.42, 7.15, 49.16], [3.82, 6.03, 47.47], [-0.56, 3.21, 47.47], [-0.16, 2.09, 45.78], [3.42, 7.16, 45.78], [3.82, 6.03, 44.08], [-0.56, 3.21, 44.08], [-0.16, 2.09, 42.39], [3.42, 7.16, 42.39], [-2.55, 3.78, 40.7], [-0.56, 3.21, 40.7], [-0.16, 2.09, 39.01], [3.42, 7.16, 39.01], [3.82, 6.03, 37.31], [-0.56, 3.21, 37.31], [-0.16, 2.09, 35.62], [3.42, 7.16, 35.62], [3.82, 6.04, 33.94], [-0.55, 3.21, 33.93], [-0.13, 2.13, 32.22], [3.44, 7.2, 32.27], [3.85, 6.13, 30.57], [-0.47, 3.15, 30.43], [-4.85, 5.21, 52.17], [-1.34, 10.46, 52.69], [-7.33, 7.15, 50.86], [-5.35, 6.61, 50.85], [-4.94, 5.46, 49.14], [-1.36, 10.53, 49.16], [-0.96, 9.41, 47.47], [-5.34, 6.59, 47.47], [-4.94, 5.47, 45.78], [-1.36, 10.54, 45.78], [-0.96, 9.41, 44.08], [-5.34, 6.59, 44.08], [-4.94, 5.47, 42.39], [-1.36, 10.54, 42.39], [-7.33, 7.16, 40.7], [-5.34, 6.59, 40.7], [-4.94, 5.47, 39.01], [-1.36, 10.54, 39.01], [-0.96, 9.41, 37.31], [-5.34, 6.59, 37.31], [-4.94, 5.47, 35.62], [-1.36, 10.54, 35.62], [-0.96, 9.4, 33.94], [-5.33, 6.59, 33.93], [-4.9, 5.49, 32.24], [-1.33, 10.56, 32.28], [-0.91, 9.45, 30.62], [-5.3, 6.56, 30.5]], "largest_force_eV_per_A": 0.018}, "notes_on_the_results": {"warnings": ["In r²SCAN's narrower gaps the two crystals' bands overlap, so charge that passes between them may make the offsets too small."]}, "run_times": ["structure search with the learned potential PET-MAD and D3 (256 atoms): 534 s on 16 vCPUs (Intel Xeon).", "r²SCAN+rVV10 potentials and edges of a bulk crystal in our DFT code, 2 runs (2 to 8 atoms): 4 to 6 s each on 16 vCPUs (AMD EPYC).", "HSE06 band edges of a bulk crystal in our DFT code, 2 runs (2 to 8 atoms): 8 to 9 s each on 16 vCPUs (AMD EPYC, Intel Xeon).", "r²SCAN+rVV10 relaxation of a slab in our DFT code, 3 runs (88 to 256 atoms): 97 to 810 s each on 16 vCPUs (AMD EPYC).", "r²SCAN+rVV10 single point of a slab in our DFT code, 3 runs (88 to 256 atoms): 96 to 553 s each on 16 vCPUs (AMD EPYC)."]}